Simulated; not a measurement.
{"material": "amorphous Si₇₀Sc₂₂Al₈ oxide", "family": "silicate, aluminate and oxynitride glasses", "design": {"Al": 8, "Mg": 0, "Sr": 0, "La": 0, "Y": 0, "Sc": 22, "Ta": 0, "Ti": 0, "nitrogen": 0}, "nominal_atomic_percent": {"Si": 24.56, "Sc": 7.72, "Al": 2.81, "O": 64.91}, "method": "One small cell of this glass, which a learned potential quenched from the melt. r²SCAN in the DFT code relaxed the atoms without spin, in a cell whose volume the potential had set, and HSE06 was run on the result. A gap lies between a cell's highest filled and lowest empty levels at Γ, so tail and defect states count. The formation energy is from the elements' crystals and O₂ and N₂ molecules, with no correction. The quench is many orders of magnitude faster than any real melt's, and the glass has no hydrogen or pores, so a deposited film may be denser or lighter. This composition may crystallise or unmix when it is really melted.", "check_against_measurements": "None of these values has been checked against measurements.", "atoms_in_the_cell": {"Al": 2, "O": 50, "Sc": 6, "Si": 19}, "shows_crystalline_order": false, "formation_energy_ev_per_atom": -3.066, "r2scan_gap_ev": 4.504, "hse06_gap_ev": 5.724, "relaxation": {"converged": true, "steps": 6, "energy_change_ev": -0.071, "largest_force_left_ev_per_angstrom": 0.063}, "structure_from_the_learned_potential": {"cubic_cell_side_angstrom": 10.331, "positions_angstrom": {"Al": [[10.003, 5.033, 5.526], [8.412, 10.194, 3.398]], "O": [[3.911, 6.482, 9.779], [7.136, 3.971, 2.912], [10.272, 0.99, 0.02], [6.887, 4.33, 8.042], [8.369, 4.895, 5.994], [5.726, 9.016, 0.535], [3.099, 4.457, 8.178], [6.006, 3.662, 5.597], [8.447, 1.667, 3.892], [4.055, 3.303, 0.984], [2.382, 10.039, 3.682], [0.66, 1.538, 4.371], [8.309, 8.801, 4.45], [2.288, 7.474, 3.142], [7.978, 2.349, 6.653], [6.896, 0.087, 2.525], [7.42, 6.465, 1.52], [4.511, 3.731, 3.575], [0.925, 3.502, 10.316], [5.152, 5.488, 1.805], [7.191, 7.196, 9.286], [10.173, 6.671, 4.722], [4.568, 5.853, 5.37], [4.708, 0.961, 1.654], [3.143, 6.934, 7.33], [1.466, 10.101, 8.683], [0.017, 5.911, 1.073], [10.068, 10.011, 2.818], [9.572, 8.789, 9.732], [5.565, 0.993, 4.822], [7.916, 2.282, 9.215], [3.294, 3.518, 5.811], [9.321, 0.412, 8.001], [1.309, 5.943, 9.185], [3.478, 1.3, 9.604], [6.877, 4.24, 0.313], [2.087, 1.626, 1.445], [0.923, 4.469, 6.597], [1.904, 2.177, 7.641], [9.141, 4.833, 9.449], [5.644, 7.988, 6.8], [10.167, 4.053, 4.064], [2.463, 4.899, 2.392], [3.647, 0.212, 7.242], [0.429, 9.255, 5.235], [9.017, 7.85, 6.776], [3.788, 8.4, 5.202], [10.005, 2.563, 2.04], [6.82, 0.144, 7.635], [4.603, 8.904, 2.837]], "Sc": [[0.984, 6.03, 2.92], [6.389, 2.138, 3.545], [5.182, 10.103, 6.225], [7.46, 8.424, 7.774], [5.594, 7.091, 0.235], [8.795, 7.103, 0.134]], "Si": [[0.658, 2.135, 0.864], [3.222, 8.654, 3.663], [4.303, 7.224, 6.232], [5.496, 9.862, 1.868], [7.742, 3.903, 9.348], [4.55, 4.239, 5.143], [2.883, 5.994, 8.662], [10.267, 10.166, 9.22], [3.57, 1.77, 0.797], [0.36, 4.98, 10.087], [2.23, 3.651, 7.048], [7.326, 3.851, 6.543], [6.774, 4.987, 1.765], [9.547, 8.134, 5.289], [9.875, 2.502, 3.654], [7.97, 1.294, 7.887], [3.943, 4.398, 2.159], [2.623, 0.852, 8.27], [0.818, 10.275, 4.007]]}}, "structure_relaxed_by_dft": {"cubic_cell_side_angstrom": 10.331, "positions_angstrom": {"Al": [[9.98, 5.041, 5.521], [8.404, 10.192, 3.383]], "O": [[3.944, 6.459, 9.752], [7.167, 3.966, 2.918], [10.264, 1.003, 0.013], [6.908, 4.346, 8.06], [8.343, 4.893, 5.985], [5.737, 8.972, 0.561], [3.1, 4.449, 8.155], [5.973, 3.679, 5.65], [8.449, 1.658, 3.901], [4.089, 3.276, 1.006], [2.379, 10.044, 3.654], [0.653, 1.529, 4.371], [8.305, 8.802, 4.444], [2.276, 7.472, 3.18], [7.937, 2.344, 6.659], [6.873, 0.104, 2.519], [7.446, 6.469, 1.508], [4.545, 3.733, 3.588], [0.925, 3.503, 10.318], [5.182, 5.48, 1.808], [7.221, 7.204, 9.277], [10.164, 6.661, 4.697], [4.541, 5.864, 5.37], [4.647, 0.894, 1.631], [3.124, 6.936, 7.33], [1.471, 10.114, 8.669], [0.031, 5.928, 1.083], [10.06, 10.012, 2.809], [9.608, 8.802, 9.748], [5.596, 0.986, 4.84], [7.935, 2.278, 9.213], [3.255, 3.532, 5.781], [9.32, 0.401, 7.994], [1.327, 5.942, 9.2], [3.453, 1.34, 9.586], [6.902, 4.239, 0.328], [2.075, 1.636, 1.442], [0.903, 4.497, 6.601], [1.856, 2.199, 7.626], [9.153, 4.85, 9.463], [5.621, 7.978, 6.806], [10.157, 4.041, 4.078], [2.498, 4.882, 2.393], [3.644, 0.28, 7.23], [0.438, 9.23, 5.208], [9.015, 7.841, 6.764], [3.774, 8.425, 5.22], [10.0, 2.576, 2.044], [6.831, 0.115, 7.626], [4.6, 8.883, 2.856]], "Sc": [[1.023, 6.015, 2.923], [6.416, 2.132, 3.585], [5.173, 10.118, 6.245], [7.437, 8.386, 7.714], [5.619, 7.062, 0.226], [8.808, 7.13, 0.12]], "Si": [[0.65, 2.143, 0.867], [3.216, 8.66, 3.678], [4.276, 7.232, 6.232], [5.482, 9.838, 1.873], [7.76, 3.898, 9.361], [4.534, 4.25, 5.153], [2.894, 5.98, 8.653], [10.274, 10.18, 9.209], [3.557, 1.76, 0.795], [0.371, 4.989, 10.102], [2.207, 3.665, 7.03], [7.312, 3.855, 6.561], [6.811, 4.988, 1.784], [9.547, 8.13, 5.27], [9.881, 2.5, 3.657], [7.968, 1.28, 7.886], [3.981, 4.386, 2.171], [2.603, 0.89, 8.254], [0.814, 10.272, 3.995]]}}, "run_times": ["a learned potential's quench at 7 K/ps in LAMMPS, 4 melts to a run, 4 runs (399 atoms): 3,560 to 4,091 s each on 4 vCPUs (AMD EPYC).", "a learned potential's quench of 6 small cells in LAMMPS (80 atoms): 179 s on 4 vCPUs (AMD EPYC).", "r²SCAN relaxation, 6 runs (77 to 82 atoms): 65 to 81 s each on 16 vCPUs (Intel Xeon).", "r²SCAN single point, 6 runs (77 to 82 atoms): 7 to 13 s each on 16 vCPUs (Intel Xeon).", "HSE06 single point, 6 runs (77 to 82 atoms): 14 to 32 s each on 16 vCPUs (Intel Xeon)."]}